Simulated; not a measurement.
{"material": "Pnma YCrO₃(100) on F-43m CdSe(110)", "family": "junctions of semiconductors and insulators", "design": {"substrate": "CdSe F-43m", "film": "YCrO3", "fit": 1}, "method": "One abrupt interface between two stoichiometric slabs in vacuum, at 0 K, with the film strained to the substrate. Indices are on the axes of each space group's standard setting. Each crystal was relaxed beforehand in r²SCAN+rVV10 in VASP. The learned potential PET-MAD ranked its faces and endings, and with D3 chose the arrangement, and but for magnetic metals and some other magnets set the film's thinning and inner displacements and each slab's far face, which DFT holds as they are. r²SCAN+rVV10 in our DFT code (PAW, 480 eV, dipole correction) relaxed up to 6 Å on each side of the interface, and the same atoms of each slab alone, for up to three pairs of endings. The values are those of the pair with the highest work of separation less the cost of its two cuts, which is the potential's less what the bare slabs gain in DFT. Band edges are those of the unstrained bulk crystals in HSE06, plus any spin–orbit shift from r²SCAN in VASP, lined up by the atoms' potentials in each slab's middle, and followed to the interface along any field there.", "check_against_measurements": {"summary": "The valence offsets were compared with published measurements on 103 pairs, whatever face was measured, and the conduction offsets on 40, many of them derived from measured gaps. They were 0.91 and 0.93 eV off (root mean square). Half of the valence offsets were within 0.38 eV, but 19 missed by over 1 eV, and the worst by 3.9 eV. Sorted afterwards, those with a face that is said to be made neutral by a partly filled plane, or with a warning of a field, did no better than predicting no change, and those with a gap of over 6 eV were about 1.2 eV off. The work and the dipole are unchecked. About a fifth of the library was added after this comparison: most of its magnets, ordered alloys and semimetals, every crystal of over 24 atoms, and those with Pr, Nd or a noble gas.", "properties": {"valence offset": {"bar": "missed, with a mean error in a change of 0.92 eV, against a bar of 0.35 and 1.76 for predicting no change", "least_change_taken_as_resolved": "0.95 eV"}, "conduction offset": {"bar": "missed, with a mean error in a change of 0.70 eV, against a bar of 0.35 and 1.42 for predicting no change", "least_change_taken_as_resolved": "0.95 eV"}}}, "known_limit": "Our DFT code often warns that a k-mesh, which is shifted off Γ, lacks the crystal's symmetry. For 107 bulk crystals with that warning, the HSE06 gaps were within 0.1 eV of VASP's. Its effect on the slabs is untested.", "warnings": ["HSE06 can miss a magnet's gap by over 1 eV. It makes those of iron(III)'s and chromium(III)'s oxides too wide, and those of manganese(II)'s compounds too narrow.", "Nothing tests how far the two crystals would react in time, or whether this interface could be grown. Other faces, endings or oxygen contents can give very different values."], "substrate": {"formula": "CdSe", "space_group": "F-43m", "lattice_lengths_A": [6.111, 6.111, 6.111], "face": "(110)", "cells_in_the_ending": 1, "outer_planes_before_relaxing": "CdSe, CdSe at 2.2 Å", "on_the_relaxed_bare_face": "each element's outermost atom lies at a depth of 0.0 Å for Se and 0.7 Å for Cd", "hse06_gap_eV": 1.39, "r2scan_rvv10_gap_without_spin_orbit_coupling_eV": 1.01, "spin_orbit_coupling_included": true, "bare_ionisation_energy_eV": 6.19, "bare_electron_affinity_eV": 4.79}, "film": {"formula": "YCrO3", "space_group": "Pnma", "lattice_lengths_A": [5.527, 7.524, 5.227], "face": "(100)", "cells_in_the_ending": 1, "outer_planes_before_relaxing": "O₂, YO at 0.8 Å, Cr₂O at 1.2 Å, Y at 1.5 Å", "on_the_relaxed_bare_face": "each element's outermost atom lies at a depth of 0.0 Å for O, 0.7 Å for Y and 0.9 Å for Cr", "space_group_note": "The group is that without the spins. The cell was relaxed in a magnetic order of lower symmetry.", "note": "The lattice lengths are the unstrained crystal's, and the bare levels the strained film's.", "hse06_gap_eV": 4.43, "r2scan_rvv10_gap_without_spin_orbit_coupling_eV": 2.53, "spin_orbit_coupling_included": false, "bare_ionisation_energy_eV": 6.56, "bare_electron_affinity_eV": 2.13}, "fit": "2 cells of YCrO₃(100) on 3 of CdSe(110), with [010] along [1-1-2], in 79.2 Å² and 206 atoms; the film is strained by +1.2% and −0.5% in the plane and −0.3% along its normal", "values": {"valence_offset_eV": -0.92, "conduction_offset_eV": 2.12, "work_of_separation_J_per_m2": 0.6, "shortest_distance_across_A": 2.2, "interface_dipole_eV": -0.55, "alignment": "straddling (type I), with the lower conduction edge in CdSe and the higher valence edge in CdSe"}, "standard_errors": {}, "definitions": {"valence_offset_eV": "The film's valence edge less the substrate's.", "conduction_offset_eV": "The film's conduction edge less the substrate's.", "work_of_separation_J_per_m2": "The energy to part the interface into two relaxed slabs, with the film still strained.", "shortest_distance_across_A": "The shortest distance between an atom of the substrate and one of the film.", "interface_dipole_eV": "How far joining raises the film's levels against the substrate's, from where a common vacuum level puts them."}, "search": ["the learned potential PET-MAD, with D3's dispersion, relaxed 32 placings, and has a work of separation of 0.61 J/m² for this one", "CdSe ends, before relaxing and in one cell of its face, in CdSe, CdSe at 2.2 Å", "YCrO₃ ends, before relaxing and in one cell of its face, in O₂, YO at 0.8 Å, Cr₂O at 1.2 Å, Y at 1.5 Å", "the potential has no spin, and was given Ga in place of Cr"], "other_endings": [], "bonding": "shortest distance across 2.20 Å (O–Cd, the film's atom first); contacts within 1.17 times their covalent radii and 0.7 Å of both atoms' shortest: O–Cd 2.5 per nm² at 2.20–2.44 Å, Y–Se 2.5 per nm² at 2.93–3.13 Å", "magnetism": ["bulk YCrO₃ is antiferromagnetic, with 2.8 µB on Cr, which came lowest from 4 collinear starts in VASP's r²SCAN before it was relaxed, by 7 meV for each magnetic atom; longer and non-collinear orders weren't tried, and the real crystal's may differ", "in our DFT code's spheres, which differ from VASP's, its magnetic atoms nearest the interface have 2.2 to 2.3 µB on Cr, against 2.2 µB on Cr at the bare face; inside the slab they have 2.3 µB on Cr", "YCrO₃'s cells are counted as magnetic ones, and its slab's moments needn't cancel", "YCrO₃'s edges leave out spin–orbit coupling", "with spins started as in the bulk, the joined cell has 0.0 µB, and its parts 0.0"], "moments_of_the_structures_atoms_bohr_magnetons": [-0.0, -0.0, 0.0, -0.0, -0.0, -0.0, -0.0, -0.0, 0.0, -0.0, -0.0, -0.0, -0.0, -0.0, -0.0, -0.0, -0.0, -0.0, -0.0, 0.0, 0.0, -0.01, 0.0, 0.0, 0.0, 0.0, -0.0, 0.0, 0.0, 0.0, -0.0, 0.0, 0.0, 0.0, -0.0, 0.0, 0.0, 0.0, -0.0, 0.0, 0.0, 0.0, -0.0, 0.01, 0.0, 0.0, 0.0, 0.0, 0.0, 0.0, -0.0, -0.0, 0.0, 0.0, -0.0, -0.0, 0.0, 0.0, -0.0, -0.0, 0.0, -0.0, 0.0, -0.0, 0.0, -0.0, -0.04, 0.04, -0.0, 0.0, 2.23, -2.23, 0.0, 0.0, -0.01, 0.0, -0.0, 0.0, 0.0, -0.0, -2.31, 2.31, 0.0, -0.0, 0.0, -0.0, -0.01, 0.01, 0.0, -0.0, 2.33, -2.33, -0.0, -0.0, -0.0, 0.0, 0.0, -0.0, -0.0, -0.0, -2.32, 2.33, -0.0, -0.0, 0.0, -0.0, -0.0, 0.0, -0.0, 0.0, 2.33, -2.32, -0.0, 0.0, -0.01, 0.01, 0.0, -0.0, -0.0, 0.0, -2.32, 2.32, 0.0, -0.0, -0.0, -0.0, 0.01, -0.0, -0.0, -0.0, 2.28, -2.2, -0.0, -0.0, -0.04, 0.02, -0.04, 0.04, -0.0, 0.0, 2.23, -2.23, 0.0, 0.0, -0.01, 0.0, -0.0, 0.0, 0.0, -0.0, -2.31, 2.31, 0.0, -0.0, 0.0, -0.0, -0.01, 0.01, 0.0, -0.0, 2.33, -2.33, -0.0, -0.0, -0.0, 0.0, 0.0, -0.0, -0.0, -0.0, -2.32, 2.33, -0.0, -0.0, 0.0, -0.0, -0.0, 0.0, -0.0, -0.0, 2.33, -2.32, -0.0, -0.0, -0.0, 0.0, 0.0, -0.0, -0.0, -0.0, -2.31, 2.31, -0.0, 0.0, -0.0, -0.0, 0.01, -0.0, 0.0, -0.0, 2.22, -2.26, 0.0, 0.0, -0.02, 0.02], "structure": {"cell_A": [[4.321, 6.111, 0.0], [-8.642, 6.111, 0.0], [0.0, 0.0, 56.0]], "symbols": "Cd Se Cd Se Cd Se Cd Se Cd Se Cd Se Cd Se Cd Se Cd Se Cd Se Cd Se Cd Se Cd Se Cd Se Cd Se Cd Se Cd Se Cd Se Cd Se Cd Se Cd Se Cd Se Cd Se Cd Se Cd Se Cd Se Cd Se Cd Se Cd Se Cd Se Cd Se Cd Se Cd Se O O Y O Cr Cr O Y O O O O Y O Cr Cr O Y O O O O Y O Cr Cr O Y O O O O Y O Cr Cr O Y O O O O Y O Cr Cr O Y O O O O Y O Cr Cr O Y O O O O Y O Cr Cr O Y O O O O Y O Cr Cr O Y O O O O Y O Cr Cr O Y O O O O Y O Cr Cr O Y O O O O Y O Cr Cr O Y O O O O Y O Cr Cr O Y O O O O Y O Cr Cr O Y O O O O Y O Cr Cr O Y O O", "substrate_atoms": 66, "positions_from_the_learned_potential_A": [[-4.32, 6.59, 7.61], [-2.15, 7.8, 6.88], [-2.16, 9.18, 9.1], [-4.32, 10.71, 9.27], [-4.32, 6.15, 11.43], [-2.16, 7.68, 11.34], [-2.16, 9.17, 13.54], [-4.32, 10.69, 13.54], [-4.32, 6.11, 15.7], [-2.16, 7.64, 15.7], [-2.16, 9.17, 17.86], [-4.32, 10.69, 17.86], [-4.32, 6.11, 20.02], [-2.16, 7.64, 20.02], [-2.16, 9.17, 22.18], [-4.32, 10.69, 22.18], [-4.27, 6.01, 24.45], [-2.17, 7.68, 24.37], [-1.88, 9.16, 26.57], [-4.19, 10.49, 26.22], [-4.57, 7.03, 28.87], [-1.95, 7.76, 28.82], [0.0, 0.48, 7.61], [-6.48, 7.8, 6.88], [2.17, 3.07, 9.1], [0.0, 4.6, 9.27], [0.01, 0.04, 11.43], [-6.48, 7.68, 11.34], [2.16, 3.06, 13.54], [-0.0, 4.58, 13.54], [0.0, 0.0, 15.7], [-6.48, 7.64, 15.7], [2.16, 3.06, 17.86], [-0.0, 4.58, 17.86], [-0.0, 0.0, 20.02], [-6.48, 7.64, 20.02], [2.16, 3.06, 22.18], [-0.0, 4.58, 22.18], [-0.04, 0.07, 24.25], [-6.45, 7.58, 24.26], [2.08, 3.19, 26.25], [-0.19, 4.52, 26.32], [-8.38, 6.42, 27.71], [-6.85, 8.21, 28.58], [0.0, 6.59, 7.61], [-2.15, 1.69, 6.88], [-2.16, 3.07, 9.1], [-4.32, 4.6, 9.27], [0.01, 6.15, 11.43], [-2.16, 1.57, 11.34], [-2.16, 3.06, 13.54], [-4.32, 4.58, 13.54], [0.0, 6.11, 15.7], [2.16, 7.64, 15.7], [-2.16, 3.06, 17.86], [-4.32, 4.58, 17.86], [0.0, 6.11, 20.02], [-2.16, 1.53, 20.02], [-2.16, 3.06, 22.18], [-4.32, 4.58, 22.18], [-0.03, 6.18, 24.27], [-2.21, 1.59, 24.38], [-2.37, 3.07, 26.66], [-4.32, 4.87, 26.85], [-0.11, 5.85, 28.52], [2.18, 7.16, 28.34], [-0.23, 1.51, 49.12], [2.11, 4.81, 49.12], [0.33, 3.59, 48.5], [0.67, 7.94, 48.53], [-0.9, 6.91, 48.16], [-3.21, 3.65, 48.16], [-6.53, 8.44, 48.18], [2.4, 6.72, 48.01], [-1.53, 3.08, 47.17], [0.19, 5.51, 47.17], [0.25, 0.89, 46.48], [2.85, 4.57, 46.48], [-1.83, 5.12, 45.87], [1.91, 7.06, 45.71], [1.3, 5.23, 45.5], [-0.89, 2.14, 45.49], [0.66, 3.36, 45.36], [-4.18, 11.36, 45.08], [-1.92, 3.4, 44.36], [-0.24, 5.78, 44.36], [-0.25, 1.21, 43.81], [2.38, 4.93, 43.81], [0.14, 3.74, 43.07], [0.67, 7.94, 42.9], [-0.87, 6.73, 42.71], [-3.03, 3.68, 42.71], [-6.73, 8.58, 42.52], [2.45, 6.67, 42.35], [-1.49, 3.09, 41.61], [0.21, 5.48, 41.61], [0.21, 0.9, 41.06], [2.83, 4.62, 41.06], [-1.87, 5.14, 40.32], [1.91, 7.05, 40.15], [1.29, 5.21, 39.95], [-0.87, 2.15, 39.95], [0.67, 3.36, 39.76], [-4.19, 11.38, 39.59], [-1.94, 3.4, 38.85], [-0.25, 5.79, 38.85], [-0.25, 1.21, 38.3], [2.38, 4.93, 38.3], [0.14, 3.74, 37.56], [0.67, 7.94, 37.39], [-0.87, 6.73, 37.2], [-3.03, 3.68, 37.2], [-6.73, 8.58, 37.01], [2.45, 6.67, 36.84], [-1.49, 3.09, 36.1], [0.21, 5.48, 36.1], [0.2, 0.9, 35.51], [2.83, 4.62, 35.5], [-1.87, 5.15, 34.84], [1.91, 7.04, 34.57], [1.29, 5.2, 34.4], [-0.87, 2.15, 34.4], [0.66, 3.37, 34.2], [-4.21, 11.41, 34.0], [-2.05, 3.4, 33.47], [-0.27, 5.83, 33.38], [-0.25, 1.2, 32.68], [2.4, 4.94, 32.61], [0.2, 3.67, 31.92], [0.46, 8.05, 31.72], [-0.89, 6.59, 31.72], [-2.89, 3.77, 31.8], [-6.71, 8.52, 31.58], [2.28, 6.91, 31.22], [-1.53, 2.95, 30.84], [0.35, 5.56, 30.68], [-4.55, 4.56, 49.12], [-2.21, 7.87, 49.12], [-3.99, 6.65, 48.5], [-3.66, 10.99, 48.53], [-5.22, 9.97, 48.16], [-7.53, 6.7, 48.16], [-2.21, 5.39, 48.18], [-1.92, 9.77, 48.01], [-5.85, 6.14, 47.17], [-4.13, 8.56, 47.17], [-4.07, 3.94, 46.48], [-1.47, 7.62, 46.48], [-6.15, 8.18, 45.87], [-2.41, 10.11, 45.71], [-3.03, 8.28, 45.5], [-5.21, 5.19, 45.49], [-3.66, 6.42, 45.36], [0.15, 8.31, 45.08], [-6.24, 6.46, 44.36], [-4.56, 8.84, 44.36], [-4.57, 4.26, 43.81], [-1.94, 7.98, 43.81], [-4.18, 6.79, 43.07], [-3.65, 10.99, 42.9], [-5.19, 9.79, 42.71], [-7.35, 6.73, 42.71], [-2.41, 5.52, 42.52], [-1.87, 9.73, 42.35], [-5.81, 6.15, 41.61], [-4.11, 8.54, 41.61], [-4.11, 3.95, 41.06], [-1.49, 7.68, 41.06], [-6.19, 8.2, 40.32], [-2.41, 10.11, 40.15], [-3.03, 8.26, 39.95], [-5.19, 5.2, 39.95], [-3.65, 6.41, 39.76], [0.14, 8.32, 39.59], [-6.26, 6.45, 38.85], [-4.57, 8.84, 38.85], [-4.57, 4.26, 38.3], [-1.94, 7.98, 38.3], [-4.18, 6.79, 37.56], [-3.65, 10.99, 37.39], [-5.19, 9.79, 37.2], [-7.35, 6.73, 37.2], [-2.41, 5.52, 37.01], [-1.87, 9.73, 36.84], [-5.81, 6.15, 36.1], [-4.11, 8.54, 36.1], [-4.14, 3.94, 35.53], [-1.48, 7.68, 35.52], [-6.22, 8.22, 34.82], [-2.41, 10.12, 34.6], [-3.03, 8.27, 34.45], [-5.19, 5.2, 34.44], [-3.64, 6.41, 34.25], [0.11, 8.33, 34.02], [-6.27, 6.45, 33.4], [-4.58, 8.93, 33.45], [-4.58, 4.26, 32.7], [-1.98, 7.99, 32.7], [-4.15, 6.79, 32.06], [-3.7, 11.09, 31.7], [-5.19, 9.65, 31.78], [-7.13, 6.7, 31.7], [-2.46, 5.58, 31.43], [-2.0, 9.74, 31.2], [-5.69, 5.86, 30.68], [-4.01, 8.63, 30.77]], "relaxed_positions_A": [[-4.32, 6.59, 7.61], [-2.15, 7.8, 6.88], [-2.16, 9.18, 9.1], [-4.32, 10.71, 9.27], [-4.32, 6.15, 11.43], [-2.16, 7.68, 11.34], [-2.16, 9.17, 13.54], [-4.32, 10.69, 13.54], [-4.32, 6.11, 15.7], [-2.16, 7.64, 15.7], [-2.16, 9.17, 17.86], [-4.32, 10.69, 17.86], [-4.32, 6.11, 20.02], [-2.16, 7.64, 20.02], [-2.16, 9.17, 22.18], [-4.32, 10.69, 22.18], [-4.25, 5.99, 24.47], [-2.15, 7.67, 24.39], [-1.82, 9.1, 26.62], [-4.14, 10.42, 26.23], [-4.48, 7.01, 28.9], [-1.84, 7.7, 28.92], [0.0, 0.48, 7.61], [-6.48, 7.8, 6.88], [2.17, 3.07, 9.1], [0.0, 4.6, 9.27], [0.01, 0.04, 11.43], [-6.48, 7.68, 11.34], [2.16, 3.06, 13.54], [0.0, 4.58, 13.54], [0.0, 0.0, 15.7], [-6.48, 7.64, 15.7], [2.16, 3.06, 17.86], [0.0, 4.58, 17.86], [0.0, 0.0, 20.02], [-6.48, 7.64, 20.02], [2.16, 3.06, 22.18], [0.0, 4.58, 22.18], [-0.02, 0.04, 24.27], [-6.43, 7.55, 24.26], [2.12, 3.15, 26.27], [-0.15, 4.47, 26.3], [-8.33, 6.36, 27.72], [-6.79, 8.15, 28.6], [0.0, 6.59, 7.61], [-2.15, 1.69, 6.88], [-2.16, 3.07, 9.1], [-4.32, 4.6, 9.27], [0.01, 6.15, 11.43], [-2.16, 1.57, 11.34], [-2.16, 3.06, 13.54], [-4.32, 4.58, 13.54], [0.0, 6.11, 15.7], [2.16, 7.64, 15.7], [-2.16, 3.06, 17.86], [-4.32, 4.58, 17.86], [0.0, 6.11, 20.02], [-2.16, 1.53, 20.02], [-2.16, 3.06, 22.18], [-4.32, 4.58, 22.18], [-0.01, 6.17, 24.28], [-2.18, 1.56, 24.38], [-2.32, 3.01, 26.67], [-4.26, 4.83, 26.87], [-0.02, 5.76, 28.52], [2.25, 7.12, 28.35], [-0.25, 1.54, 49.05], [2.08, 4.85, 49.04], [0.3, 3.63, 48.42], [0.64, 7.98, 48.46], [-0.93, 6.95, 48.08], [-3.24, 3.68, 48.08], [-6.56, 8.48, 48.1], [2.37, 6.75, 47.94], [-1.55, 3.12, 47.1], [0.16, 5.55, 47.1], [0.22, 0.92, 46.41], [2.82, 4.6, 46.4], [-1.86, 5.16, 45.8], [1.88, 7.09, 45.63], [1.27, 5.26, 45.42], [-0.92, 2.17, 45.42], [0.63, 3.4, 45.29], [-4.2, 11.4, 45.01], [-1.95, 3.44, 44.29], [-0.27, 5.82, 44.29], [-0.28, 1.24, 43.74], [2.35, 4.96, 43.74], [0.11, 3.77, 43.0], [0.64, 7.97, 42.83], [-0.9, 6.77, 42.64], [-3.06, 3.71, 42.64], [-6.76, 8.62, 42.44], [2.42, 6.71, 42.27], [-1.51, 3.13, 41.53], [0.18, 5.52, 41.54], [0.18, 0.94, 40.98], [2.81, 4.66, 40.99], [-1.9, 5.18, 40.24], [1.89, 7.09, 40.08], [1.26, 5.24, 39.88], [-0.9, 2.19, 39.88], [0.64, 3.39, 39.69], [-4.21, 11.41, 39.52], [-1.97, 3.44, 38.78], [-0.28, 5.82, 38.78], [-0.28, 1.24, 38.23], [2.35, 4.96, 38.23], [0.11, 3.77, 37.49], [0.64, 7.97, 37.32], [-0.9, 6.77, 37.13], [-3.06, 3.71, 37.13], [-6.76, 8.62, 36.93], [2.42, 6.71, 36.76], [-1.51, 3.13, 36.02], [0.18, 5.52, 36.02], [0.18, 0.94, 35.47], [2.8, 4.66, 35.47], [-1.89, 5.2, 34.76], [1.89, 7.1, 34.54], [1.27, 5.25, 34.35], [-0.89, 2.19, 34.36], [0.61, 3.42, 34.18], [-4.24, 11.43, 33.97], [-2.08, 3.43, 33.39], [-0.29, 5.89, 33.29], [-0.23, 1.23, 32.68], [2.37, 5.0, 32.69], [0.21, 3.72, 31.92], [0.52, 8.07, 31.74], [-0.88, 6.67, 31.63], [-2.9, 3.73, 31.72], [-6.66, 8.56, 31.62], [2.29, 6.91, 31.28], [-1.48, 2.93, 30.82], [0.41, 5.57, 30.67], [-4.57, 4.6, 49.05], [-2.24, 7.9, 49.04], [-4.02, 6.69, 48.42], [-3.68, 11.03, 48.46], [-5.25, 10.0, 48.08], [-7.56, 6.74, 48.08], [-2.23, 5.42, 48.1], [-1.95, 9.81, 47.94], [-5.87, 6.18, 47.1], [-4.16, 8.6, 47.1], [-4.1, 3.98, 46.41], [-1.5, 7.66, 46.4], [-6.18, 8.21, 45.8], [-2.44, 10.15, 45.63], [-3.05, 8.32, 45.42], [-5.24, 5.23, 45.42], [-3.69, 6.45, 45.29], [0.12, 8.34, 45.01], [-6.27, 6.49, 44.29], [-4.59, 8.87, 44.29], [-4.6, 4.3, 43.74], [-1.97, 8.02, 43.74], [-4.21, 6.83, 43.0], [-3.68, 11.03, 42.83], [-5.22, 9.82, 42.64], [-7.38, 6.77, 42.64], [-2.43, 5.56, 42.44], [-1.9, 9.76, 42.27], [-5.83, 6.18, 41.53], [-4.14, 8.57, 41.54], [-4.14, 3.99, 40.98], [-1.51, 7.71, 40.99], [-6.22, 8.24, 40.24], [-2.44, 10.15, 40.08], [-3.06, 8.3, 39.88], [-5.22, 5.24, 39.88], [-3.68, 6.45, 39.69], [0.11, 8.36, 39.52], [-6.29, 6.49, 38.78], [-4.6, 8.88, 38.78], [-4.6, 4.3, 38.23], [-1.97, 8.02, 38.23], [-4.21, 6.83, 37.49], [-3.68, 11.03, 37.32], [-5.22, 9.82, 37.13], [-7.38, 6.77, 37.13], [-2.43, 5.56, 36.93], [-1.9, 9.76, 36.76], [-5.83, 6.18, 36.02], [-4.14, 8.57, 36.02], [-4.16, 3.97, 35.5], [-1.51, 7.7, 35.48], [-6.27, 8.27, 34.74], [-2.45, 10.15, 34.56], [-3.05, 8.3, 34.4], [-5.22, 5.22, 34.39], [-3.68, 6.44, 34.23], [0.08, 8.37, 33.99], [-6.32, 6.47, 33.33], [-4.6, 8.98, 33.39], [-4.62, 4.29, 32.73], [-1.99, 8.01, 32.7], [-4.14, 6.75, 32.05], [-3.73, 11.08, 31.69], [-5.15, 9.68, 31.73], [-7.17, 6.74, 31.65], [-2.41, 5.53, 31.45], [-2.01, 9.79, 31.25], [-5.69, 5.86, 30.68], [-3.99, 8.58, 30.76]], "largest_force_eV_per_A": 0.035}, "run_times": ["structure search with the learned potential PET-MAD and D3 (206 atoms): 326 s on 16 vCPUs (AMD EPYC).", "r²SCAN+rVV10 potentials and edges of a bulk crystal in our DFT code, 2 runs (2 to 20 atoms): 6 to 12 s each on 16 vCPUs (AMD EPYC, Intel Xeon).", "HSE06 band edges of a bulk crystal in our DFT code, 2 runs (2 to 20 atoms): 11 to 19 s each on 16 vCPUs (AMD EPYC, Intel Xeon).", "r²SCAN+rVV10 relaxation of a slab in our DFT code, 4 runs (66 to 206 atoms): 23 to 3,797 s each on 16 vCPUs (AMD EPYC, Intel Xeon).", "r²SCAN+rVV10 single point of a slab in our DFT code (206 atoms): 424 s on 60 vCPUs (Intel Xeon).", "r²SCAN+rVV10 single point of a slab in our DFT code, 2 runs (66 to 140 atoms): 42 to 183 s each on 16 vCPUs (AMD EPYC, Intel Xeon)."]}